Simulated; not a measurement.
{"series": "Pairs of Sn on a site of Hf with a defect on a site of Hf in monoclinic HfO2, at the charge -3", "what_changes": "the partner", "about": "These values are gathered from the members' own records, and the series may have further members that aren't given here. A pair of members is compared in the methods that have both. The methods disagree on it if two put it in opposite orders, each by more than any stated margin, and it's otherwise too close to tell if one is within that margin. Signs are counted likewise. A percentage is null where the mean size is within the margin. Agreement between methods doesn't show that they're right.", "quantities": [{"quantity": "the relaxation volume with the Fermi level tied to the valence band's edge, in Å³", "methods_and_checks": ["Plane-wave PAW DFT, from supercells' stresses, with each method on its own lattice. Against measurements, and as a share of their mean size, HSE06 missed the volumes of 12 dopants in Si, Ge, GaAs and diamond by 20% on average, the pressure shifts of 16 levels in Si, Ge, GaAs and InP by 19%, and the traceless dipoles of 6 defects in Si and diamond by 26%, with every clear sign right. Most of those levels' shifts are largely the band's own. No other host was checked, and so no oxide or nitride."], "members": [{"member": "Al on a site of Hf", "HSE06": 11.5, "DD-r²SCAN": 15.0, "r²SCAN": 14.1}, {"member": "La on a site of Hf", "note": "In the search this pair lay above its separated parts at every Fermi level, so it isn't bound, and would last only while they can't move.", "HSE06": 32.7, "DD-r²SCAN": 36.5, "r²SCAN": 35.5}], "agreement": {"margin": 0.7, "all methods": {"on_each_member's_sign": {"agree": 2, "disagree": 0}, "on_each_pair's_order": {"agree": 1, "disagree": 0}}, "DD-r²SCAN against HSE06": {"on_each_member's_sign": {"agree": 2, "disagree": 0}, "on_each_pair's_order": {"agree": 1, "disagree": 0}, "mean_difference": 3.65, "mean_absolute_difference_as_percent_of_the_mean_size": 16.5, "mean_absolute_difference_in_changes_between_members_as_percent_of_their_mean_size": 1.4}, "r²SCAN against HSE06": {"on_each_member's_sign": {"agree": 2, "disagree": 0}, "on_each_pair's_order": {"agree": 1, "disagree": 0}, "mean_difference": 2.7, "mean_absolute_difference_as_percent_of_the_mean_size": 12.2, "mean_absolute_difference_in_changes_between_members_as_percent_of_their_mean_size": 0.9}}}]}